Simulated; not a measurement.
{"reaction": "B(CH3)3 + AlCl3 → BCl(CH3)2 + Al(CH3)Cl2", "what": "Exchange of ligands in the gas: CH3 on B changes places with Cl on the Al of AlCl3.", "about": "One reaction of two uncharged molecules in the gas. The first is a precursor for atomic layer or chemical vapour deposition, a fragment of one or the product of its earlier exchanges, and the other a co-reactant, etchant, by-product or radical that it may meet. Such reactions run where doses overlap, and are only analogues of those on a surface. The reaction was listed by rule, so the same pair may react faster in another way, and its molecules may never have been made. Each is taken as a monomer, though some, such as BH3 and many of Al's, dimerise. Formulas show which atoms are joined, and no multiple bonds.", "method": {"program": "PySCF 2.15.1, in Gaussian basis sets with density fitting. Elements beyond Kr have scalar-relativistic core potentials, and lighter ones no relativity.", "search": "The learned potential OrbMol-v2 searched each molecule's shapes, conformers and spins. It sought the path from random guesses with the bonds half made, and by drawing the free molecules together, and followed each saddle down on both sides. Isomers of one complex are taken to interconvert freely.", "structures": "The lowest few forms of each molecule and the lowest path's saddles were relaxed in ωB97X-D3(BJ), in def2-TZVP with def2-SVP on C and H. So were that path's intermediates, and the reactants' complex and the deepest one where the potential binds them by over 34 kJ/mol, in one whole spin. That functional also gave the harmonic vibrations (by finite differences), the dipoles, the Mayer bond orders and the Hirshfeld charges, whose free atoms are spherical, spin-restricted Hartree–Fock ones.", "energies": "Single points on those structures in def2-TZVPD, with no counterpoise correction. ωB97M-V is the main method, and each molecule has the spin that is lowest in it. Open shells are unrestricted, and so is a singlet saddle, pair's complex or molecule with a partly filled d shell, where ωB97X-D3(BJ) finds that lower. Those states were tested for stability only in that functional, from which the others start. The d⁰ molecules of Cr, Ru and Os were tested too, unless a doubt says otherwise, but are taken as open shells only where all four functionals prefer that by 8 kJ/mol or more, since exact exchange favours it. Other singlet molecules are restricted and untested. r²SCAN has no exact exchange, and usually puts barriers too low. Spin–orbit coupling is left out, but for the levels of free O, OH and halogen atoms, which are from separate first-order PBE0 runs in our DFT code.", "CCSD(T)": "On restricted Hartree–Fock orbitals with a frozen core, in def2-TZVPP, plus MP2's change on going to def2-QZVPP. It isn't extrapolated to a complete basis. Transition metals' outer s and p shells, and the d shells of Ga to Br and In to I, are correlated in these valence bases with no counterpoise correction, which overbinds their saddles and complexes (by up to 26 kJ/mol, or 39%, in a few tests in MP2).", "thermal_terms": "Ideal gases at 1 bar, of rigid rotors with unscaled harmonic vibrations, each in one conformer. The entropy of modes under about 100 cm⁻¹ is damped by Grimme's formula. All the methods share these terms.", "rates": "Transition-state theory from the free reactants over each saddle, with Eckart's tunnelling. That is in series with their meeting, as hard spheres 5 Å across, and with the products' parting, by detailed balance with such a meeting (or for a single product, with its falling apart at kT/h). They're forward rates, in the limit of high pressure, with any complex in a steady state. An error of 10 kJ/mol changes one eightfold at 300 °C. The shared entropies' error can be tenfold too, and isn't in the spread."}, "known_errors": ["Against measurements on small molecules, ωB97M-V missed three of our five marks. Its reaction enthalpies are off by 7 kJ/mol on average (8%) in 27 cases with no transition metal, which passed, and by 20 (24%) in 14 with one, which missed. Its 16 rates of abstraction are off threefold on average, which passed. Its 12 other rates are off twentyfold, and their changes between like cases by 106%, which missed. The worst are its only two of transition metals: Ti(NMe2)4 with NH3 is ten million times too slow, for no known reason, and Fe(CO)4 with H2, which changes spin, 20,000 times too fast. Its 20 activation energies are off by 7 kJ/mol (42%), which missed. In that order CCSD(T), which lacks that Ti case, is off by 6%, 16%, elevenfold, eightfold and 21%. Four more cases have no calculated rate. Nearly all the rates are of silanes and germanes, and none is of Mo, W, Ru, Rh or Ir, nor of an exchange between centres, a silylation, an addition to an oxo or a transfer of O.", "In 47 random cases with a rate, most of them small, a separate search from other random starts gave one over ten times higher in 1 (2%), by 300,000 times, and over ten times lower in 2.", "DFT refines only the potential's lowest saddle for a stage, unless that fails. "], "molecules": {"B(CH3)3": {"spin": "singlet", "reacting_bonds": ["B–C 1.58 Å, order 1.19"], "charges_e": ["B +0.20"], "dipole_D": 0.02, "symmetry_number": 6}, "AlCl3": {"spin": "singlet", "reacting_bonds": ["Al–Cl 2.07 Å, order 1.27"], "charges_e": ["Al +0.54"], "dipole_D": 0.0, "symmetry_number": 6}, "BCl(CH3)2": {"spin": "singlet", "reacting_bonds": ["B–Cl 1.78 Å, order 1.27"], "charges_e": ["B +0.20"], "dipole_D": 1.7, "symmetry_number": 2}, "Al(CH3)Cl2": {"spin": "singlet", "reacting_bonds": ["Al–C 1.93 Å, order 1.13"], "charges_e": ["Al +0.56"], "dipole_D": 2.13, "symmetry_number": 2}}, "reaction_enthalpy_at_298_K_kJ_mol": {"ωB97M-V": 40.1, "PW6B95-D3(BJ)": 39.2, "PBE0-D3(BJ)": 38.7, "r²SCAN-D4": 41.5, "CCSD(T)": 43.3, "range": "4.6 kJ/mol, 11% of their mean size", "signs": "agree"}, "of_which_zero_point_kJ_mol": -1.7, "reaction_entropy_at_298_K_J_mol_K": 25.4, "ωB97M-V_reaction_free_energy_at_1_bar_kJ_mol": {"100 °C": 30.6, "200 °C": 28.0, "300 °C": 25.3, "400 °C": 22.5}, "paths": [{"whole_spin": "singlet", "tries": 128, "path": "The lowest found. A lower one may exist.", "stages": [{"saddle_between": "the reactants' complex and the products' complex, by descents on the potential, whose saddle is like this one", "imaginary_mode_cm-1": "244i", "enthalpy_over_the_free_reactants_at_298_K_kJ_mol": {"ωB97M-V": 19.0, "PW6B95-D3(BJ)": 16.2, "PBE0-D3(BJ)": 12.6, "r²SCAN-D4": 15.4, "CCSD(T)": 26.2, "range": "13.6 kJ/mol, 76% of their mean size", "signs": "agree"}, "of_which_zero_point_kJ_mol": 5.3, "entropy_at_298_K_J_mol_K": -179.3, "parting": ["B–C 2.36 Å, order 0.25", "Al–Cl 2.30 Å, order 0.59"], "forming": ["B–Cl 1.92 Å, order 0.82", "Al–C 1.97 Å, order 0.93"], "charge_on_the_first_reactants_atoms_e": 0.05, "structure_Å": "C 0.00 0.00 0.00; H 0.35 -0.97 0.41; H -1.09 -0.06 -0.10; H 0.25 0.77 0.74; B 0.70 0.20 -1.38; C -0.03 2.36 -2.03; H -0.32 3.41 -1.79; H -0.89 1.78 -1.65; H 0.01 2.27 -3.12; C 0.34 -0.48 -2.74; H 0.86 -0.05 -3.61; H -0.75 -0.47 -2.93; H 0.65 -1.54 -2.66; Al 1.76 2.66 -1.25; Cl 3.01 3.70 -2.58; Cl 1.75 3.31 0.75; Cl 2.58 0.51 -1.20"}], "lowest_complexes_found": [{"what": "the products' complex", "enthalpy_over_the_free_reactants_at_298_K_kJ_mol": {"ωB97M-V": -3.0, "PW6B95-D3(BJ)": -4.2, "PBE0-D3(BJ)": -6.1, "r²SCAN-D4": -2.5, "range": "3.6 kJ/mol, of values near zero", "signs": "agree"}, "entropy_at_298_K_J_mol_K": -138.3, "parting": ["B–C 4.10 Å, order 0.00", "Al–Cl 2.48 Å, order 0.41"], "forming": ["B–Cl 1.82 Å, order 1.04", "Al–C 1.94 Å, order 1.11"], "charge_on_the_first_reactants_atoms_e": 0.04}]}], "rates": {"°C": [100, 200, 300, 400], "log10_rate_constant_cm3_per_molecule_and_s": {"ωB97M-V": [-18.4, -17.6, -17.0, -16.5], "PW6B95-D3(BJ)": [-18.0, -17.3, -16.7, -16.3], "PBE0-D3(BJ)": [-17.5, -16.9, -16.4, -16.0], "r²SCAN-D4": [-17.9, -17.2, -16.6, -16.2], "CCSD(T)": [-19.4, -18.4, -17.6, -17.1], "range": [1.9, 1.5, 1.2, 1.1]}, "ωB97M-V_log10_chance_per_collision": [-8.9, -8.2, -7.6, -7.2], "ωB97M-V_limited_at_300_°C_by": "a saddle", "ωB97M-V_tunnelling_factor_at_the_highest_saddle": [1.0, 1.0, 1.0, 1.0]}, "run_times": ["search over shapes, conformers and spins, with the learned potential OrbMol-v2, 4 runs (4 to 13 atoms): 13 to 24 s each on 4 vCPUs (AMD EPYC).", "ωB97X-D3(BJ) relaxations and vibrations, and single points in four functionals, in PySCF, 4 runs (4 to 13 atoms): 68 to 238 s each on 4 vCPUs (AMD EPYC).", "search for a reaction's path, with the learned potential OrbMol-v2, 2 runs (17 atoms): 415 to 456 s each on 16 vCPUs (AMD EPYC).", "ωB97X-D3(BJ) saddle search and vibrations, and single points in four functionals, in PySCF (17 atoms): 1,260 s on 8 vCPUs (AMD EPYC).", "ωB97X-D3(BJ) relaxation of a complex, its vibrations, and single points in four functionals, in PySCF (17 atoms): 1,671 s on 8 vCPUs (Intel Xeon).", "CCSD(T) in a triple-zeta basis, and MP2 in that and a quadruple-zeta one, in PySCF (17 atoms): 2,724 s on 32 vCPUs (AMD EPYC).", "CCSD(T) in a triple-zeta basis, and MP2 in that and a quadruple-zeta one, in PySCF, 3 runs (7 to 13 atoms): 114 to 343 s each on 8 vCPUs (AMD EPYC).", "CCSD(T) in a triple-zeta basis, and MP2 in that and a quadruple-zeta one, in PySCF (4 atoms): 81 s on 4 vCPUs (AMD EPYC)."]}